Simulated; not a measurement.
{"property": "cleavage", "host": "BP", "host_structure": "zinc-blende", "plane": "(1 1 1)", "series": ["The cleavage of zinc-blende BP", "The cleavage of zinc-blende crystals on (1 1 1)"], "definition": "The work of separation is the energy to part the crystal at a cut, per unit area, and so is the sum of the two new faces' energies. The rigid one moves the two sides apart with no atom relaxed, and the traction is its slope with the opening. The cut is the one with the lowest relaxed work that was found in the plane's own cell, and the lowest work also counts any wider cell that was searched. Griffith's toughness is the stress intensity at which a sharp mode-I crack on this plane releases the lowest work, by anisotropic elasticity in plane strain. It is given as a range over the directions of the crack's front. It leaves out lattice trapping and plastic flow, so a ductile metal's real toughness is far higher. The z axis is the plane's normal, so a slab's upper face is (1 1 1).", "method": "r²SCAN in VASP 6.6.1 (a patched build), on 14 atoms that are 18.3 Å thick, in a cell of 3.21 × 3.21 Å at 60°, with about 12.5 Å of vacuum once they're apart. The learned potential PET-MAD ranked 3 cuts of the plane's own cell, and searched the lowest for other forms, in 62 relaxations from shakes and bursts of heat. It searched 1 doubled cell and the 2×2 one likewise, for reconstructions and stepped cuts, in 3540 more. r²SCAN then relaxed the starts that are listed, and every value and structure here is DFT's. No atom was added or removed, and a reconstruction of a longer period would be missed. Proposed forms in which a layer peels off were left out, since in a metastable crystal they begin another phase. So were clean faces on which the search's heat or hard shakes had put an atom on another element's site, or sunk one metal below another, which takes diffusion. The slab's middle, with 4 of its atoms, was held as in the crystal. The rest was relaxed on 48 k-points, and the energy is on 144 k-points, with Gaussian smearing of 0.1 eV and, where its faces differ, a dipole correction. A relaxation had that only if the slab has a gap and its two vacuum levels differ by over 1 eV. The closed cell has the same points in the plane, and its cut was opened by lengthening its third vector, with fewer points along that as it opens. All values are from plane waves to 600 eV and the PAW datasets B_GW and P_h. Stresses were corrected for the basis's Pulay stress. Moments, parallel on each face, were tried on the atoms that lose bonds, in the rigid cut and in any low slab with a gap under 0.6 eV. A magnetic state is given if it's over 4 meV lower, so where moments are just setting in, a traction can be too high by a few per cent of the peak. PBEsol and r²SCAN+rVV10 repeated the key energies, and the traction at r²SCAN's peak, as single points on its structures, strained to their own lattices, but for r²SCAN+rVV10, which is on r²SCAN's. HSE06 repeated the relaxed work on the unstrained structures and 25 k-points, with r²SCAN's change to the finer mesh added. The other functionals had the starting moments of r²SCAN's magnetic states, and tried no others. Bader's charges are from critic2. Its grid moves them by up to 0.04 e among the perfect crystal's like atoms, whose mean is given. Neighbours are listed out to 2.40 Å, or to 1.22 times the nearest one's distance if that is more, and gaps are those on the k-mesh. There is no spin–orbit coupling, zero-point motion or temperature.", "known_errors": "On the cases calculated so far, the main method missed its check against published measurements, most of them taken from abstracts or at second hand: Griffith's toughness was off by 31% (0.18 MPa√m) at the median of 37 measured planes of brittle crystals, and too low in 25, and the order was right in 92% of the pairs whose measurements differ by over 30%. The plane of lowest toughness was one that is seen to cleave most readily in 36 of 47 crystals. In a sample of planes, a finer k-mesh or a thicker slab moved the work by under 1%, but by 3% where a face reconstructs deeply. Single points in a second code, our DFT code, on the same structures gave most works within 2%, and all within about 4%. With dispersion a slab still attracts its images: twice the vacuum raised such functionals' works by up to 0.013 J/m², which is 3% of a layered crystal's. A harder search of the wider cells was then added wherever a wider form competes, except in metallic elements, but such a plane may have a still lower one. The traction is that of the cut of the lowest rigid work, and on the learned potential another cut's peak is over 10% lower in 4% of planes.", "doubts": ["Some of these results are doubtful; see the notes after them."], "rigid_work_of_separation_J_per_m2": {"r2SCAN": 5.68, "PBEsol": 5.84, "r2SCAN+rVV10": 6.09}, "relaxed_work_of_separation_J_per_m2": {"r2SCAN": 5.0, "PBEsol": 5.18, "r2SCAN+rVV10": 5.42, "HSE06": 5.45}, "relaxed_work_of_separation_in_a_wider_cell_J_per_m2": {"r2SCAN": 4.74, "PBEsol": 4.63, "r2SCAN+rVV10": 5.16, "HSE06": 5.07}, "agreement_on_the_lowest_work": "The methods span 0.53 J/m², or 11% of their mean size.", "peak_traction_GPa": {"r2SCAN": 39.4, "PBEsol": 39.5, "r2SCAN+rVV10": 40.2}, "agreement_on_the_traction": "The methods span 0.8 GPa, or 2% of their mean size.", "opening_at_the_peak_r2SCAN_ang": 0.53, "Griffith_toughness_r2SCAN_MPa_sqrt_m": [1.38, 1.38], "stiffness_along_the_normal_r2SCAN_GPa": 433, "cut": {"bonds_broken_in_the_cell": "1 B–P of 1.96 Å", "outermost_atoms": "1 B on the upper face and 1 P on the lower", "gap_between_its_atomic_planes_ang": 1.96, "bonds_broken_per_nm2": 11.2, "rigid_work_per_broken_bond_r2SCAN_eV": 3.15}, "perfect_crystal_r2SCAN": {"space_group": "F-43m (216)", "conventional_cell_to_which_the_indices_refer": {"a_ang": 4.535}, "gap_eV": 1.41, "atoms": [{"element": "P", "neighbours_ang": "4 B at 1.964", "bader_charge_e": -0.68}, {"element": "B", "neighbours_ang": "4 P at 1.964", "bader_charge_e": 0.68}]}, "rigid_opening_r2SCAN": {"columns": ["opening_ang", "energy_J_per_m2", "traction_GPa", "gap_eV", "largest_moment_muB"], "rows": ["0 | 0.0 | 0.0 | 1.42 | –", "0.15 | 0.204 | 24.2 | 1.39 | –", "0.3 | 0.661 | 35.1 | 1.36 | –", "0.45 | 1.224 | 39.0 | 1.31 | –", "0.53 | 1.539 | 39.4 | 1.28 | –", "0.6 | 1.814 | 39.2 | 1.24 | –", "0.8 | 2.576 | 36.6 | 1.09 | –", "1.05 | 3.431 | 31.6 | 0.84 | –", "1.4 | 4.379 | 21.2 | 0.32 | 0.15", "1.9 | 5.126 | 10.0 | 0.0 | 0.25", "2.6 | 5.545 | 2.58 | 0.0 | 0.3", "3.6 | 5.655 | 0.32 | 0.0 | 0.32", "apart | 5.677 | – | 0.0 | 0.32"]}, "starts_on_the_coarser_mesh_r2SCAN": [{"start": "the rigid cut", "work_J_per_m2": 5.45}, {"start": "a trial of moments", "work_J_per_m2": 5.0, "ended": "as the one given"}, {"start": "a shake of the best", "work_J_per_m2": 5.0}, {"start": "the potential's lowest", "cells": 2, "work_J_per_m2": 4.74, "ended": "as the one given"}, {"start": "the potential's lowest", "cells": 4, "cut": "another, which is stepped", "work_J_per_m2": 4.89}, {"start": "a shake of the best", "cells": 2, "work_J_per_m2": 4.74}], "relaxed_slab_r2SCAN": {"slab_gap_eV": 0.0, "work_function_eV": {"upper_face": 4.52, "lower_face": 5.51}, "moment_muB_per_cell": 0.74, "outermost_atoms_of_the_upper_face": [{"element": "B", "depth_ang": 0.0, "moved_outwards_ang": -0.22, "moved_sideways_ang": 0.0, "neighbours_ang": "3 P at 1.890", "bader_charge_e": 0.95, "moment_muB": 0.31}, {"element": "P", "depth_ang": 0.38, "moved_outwards_ang": 0.06, "moved_sideways_ang": 0.0, "neighbours_ang": "3 B at 1.890, 1 B at 2.039", "bader_charge_e": -1.04, "moment_muB": -0.04}, {"element": "B", "depth_ang": 2.42, "moved_outwards_ang": -0.02, "moved_sideways_ang": 0.0, "neighbours_ang": "3 P at 1.956, 1 P at 2.039", "bader_charge_e": 0.54, "moment_muB": 0.04}], "outermost_atoms_of_the_lower_face": [{"element": "P", "depth_ang": 0.0, "moved_outwards_ang": -0.09, "moved_sideways_ang": 0.0, "neighbours_ang": "3 B at 1.930", "bader_charge_e": -0.48, "moment_muB": 0.0}, {"element": "B", "depth_ang": 0.55, "moved_outwards_ang": 0.02, "moved_sideways_ang": 0.0, "neighbours_ang": "3 P at 1.930, 1 P at 1.998", "bader_charge_e": 0.54, "moment_muB": 0.0}], "structure": {"cell_ang": [[3.206, 0.0, 0.0], [1.603, 2.777, 0.0], [0.0, 0.0, 28.9]], "atoms_ang": ["P 1.603 0.926 6.337", "B 3.206 1.851 6.883", "P 3.206 1.851 8.881", "B 4.810 2.777 9.522", "P 4.810 2.777 11.488", "B 6.413 3.702 12.141", "P 6.413 3.702 14.104", "B 8.016 4.628 14.759", "P 8.016 4.628 16.722", "B 9.619 5.554 17.373", "P 9.619 5.554 19.345", "B 11.222 6.479 19.975", "P 11.222 6.479 22.014", "B 12.826 7.405 22.394"]}}, "slab_in_the_wider_cell_r2SCAN": {"cell": "3.21 × 5.55 Å", "sort": "a reconstruction of the same cut", "slab_gap_eV": 0.0, "work_function_eV": {"upper_face": 5.2, "lower_face": 5.47}, "outermost_atoms_of_the_upper_face": [{"element": "P", "depth_ang": 0.0, "neighbours_ang": "2 B at 1.881, 1 B at 1.959", "bader_charge_e": -0.61}, {"element": "B", "depth_ang": 0.17, "neighbours_ang": "2 P at 1.881, 1 P at 1.912", "bader_charge_e": 0.51}, {"element": "P", "depth_ang": 0.91, "neighbours_ang": "1 B at 1.912, 2 B at 1.963, 1 B at 2.041", "bader_charge_e": -0.64}, {"element": "B", "depth_ang": 0.99, "neighbours_ang": "1 B at 1.826, 3 P at 1.962", "bader_charge_e": 0.64}], "outermost_atoms_of_the_lower_face": [{"element": "P", "depth_ang": 0.0, "neighbours_ang": "3 B at 1.923", "bader_charge_e": -0.63}, {"element": "B", "depth_ang": 0.52, "neighbours_ang": "3 P at 1.923, 1 P at 2.006", "bader_charge_e": 0.68}], "structure": {"cell_ang": [[3.206, 0.0, 0.0], [0.0, 5.554, 0.0], [0.0, 0.0, 28.9]], "atoms_ang": ["P 1.602 0.925 6.354", "B 3.205 1.851 6.875", "P 3.205 1.851 8.881", "B 4.808 2.777 9.517", "P 4.808 2.776 11.490", "B 6.412 3.702 12.141", "P 6.412 3.702 14.104", "B 8.015 4.628 14.759", "P 8.015 4.628 16.722", "B 9.618 5.548 17.426", "P 9.618 5.568 19.450", "B 11.221 6.553 20.044", "P 12.824 8.358 21.821", "B 12.824 10.122 22.559", "P 3.205 3.702 6.353", "B 4.808 4.628 6.874", "P 4.808 4.628 8.880", "B 6.412 5.553 9.517", "P 6.412 5.554 11.490", "B 8.015 6.479 12.141", "P 8.015 6.479 14.104", "B 9.618 7.405 14.759", "P 9.618 7.405 16.722", "B 11.221 8.335 17.319", "P 11.221 8.328 19.239", "B 12.824 9.185 19.955", "P 14.428 11.091 22.731", "B 14.428 12.781 21.741"]}}, "notes_on_the_results": {"doubts": ["HSE06 ended with another total moment than r²SCAN's, so its value may be another state's.", "The cut's two faces differ, and charge or a field can pass between them through so thin a slab. The work may then depend on its thickness. The rigid cut has no gap, as is usual for a polar cut, whose work may be much lower with a stepped cut in a larger cell than was searched."]}, "run_times": ["r²SCAN relaxation of the crystal, in VASP (2 atoms): 64 s on 16 vCPUs (AMD EPYC).", "a search of cuts and their faces on the learned potential PET-MAD (14 atoms): 151 s on 16 vCPUs (AMD EPYC).", "r²SCAN relaxation of a slab, in VASP, 4 runs (14 to 28 atoms): 236 to 514 s each on 16 vCPUs (AMD EPYC, Intel Xeon).", "r²SCAN relaxation of a slab, from a shake, in VASP, 2 runs (14 to 28 atoms): 335 to 640 s each on 16 vCPUs (AMD EPYC, Intel Xeon).", "r²SCAN single point of the closed cell, in VASP, 2 runs (14 atoms): 17 to 101 s each on 16 vCPUs (Intel Xeon).", "r²SCAN single point of a slab, in VASP, 5 runs (14 to 28 atoms): 68 to 1,238 s each on 16 vCPUs (AMD EPYC, Intel Xeon).", "r²SCAN single point of a partly opened cut, in VASP, 11 runs (14 atoms): 85 to 404 s each on 16 vCPUs (AMD EPYC, Intel Xeon).", "PBEsol relaxation of the crystal, in VASP (2 atoms): 12 s on 16 vCPUs (AMD EPYC).", "PBEsol single point of the closed cell, in VASP (14 atoms): 24 s on 16 vCPUs (AMD EPYC).", "PBEsol single point of a slab, in VASP, 4 runs (14 to 28 atoms): 61 to 497 s each on 16 vCPUs (AMD EPYC, Intel Xeon).", "PBEsol single point of a partly opened cut, in VASP (14 atoms): 22 s on 16 vCPUs (AMD EPYC).", "r²SCAN+rVV10 single point of the closed cell, in VASP (14 atoms): 68 s on 16 vCPUs (AMD EPYC).", "r²SCAN+rVV10 single point of a slab, in VASP, 4 runs (14 to 28 atoms): 223 to 1,012 s each on 16 vCPUs (AMD EPYC, Intel Xeon).", "r²SCAN+rVV10 single point of a partly opened cut, in VASP (14 atoms): 139 s on 16 vCPUs (AMD EPYC).", "HSE06 single point of the closed cell, in VASP (14 atoms): 93 s on 32 vCPUs (AMD EPYC).", "HSE06 single point of a slab, in VASP, 3 runs (14 to 28 atoms): 590 to 986 s each on 32 vCPUs (AMD EPYC, Intel Xeon).", "r²SCAN single point of a slab, in VASP, 2 runs (14 to 28 atoms): 211 to 304 s each on 32 vCPUs (AMD EPYC).", "a search of faces in a wider cell on the learned potential PET-MAD, 5 runs (28 to 56 atoms): 1,033 to 8,119 s each on 16 vCPUs (AMD EPYC).", "r²SCAN trial of moments, in VASP, 2 runs (28 atoms): 303 to 306 s each on 16 vCPUs (AMD EPYC).", "r²SCAN relaxation of a slab, in VASP, 2 runs (56 atoms): 732 to 1,043 s each on 32 vCPUs (AMD EPYC).", "r²SCAN trial of moments, in VASP (56 atoms): 747 s on 32 vCPUs (AMD EPYC).", "r²SCAN phonons and stiffness of the unstrained crystal, in VASP (32 atoms): 982 s on 32 vCPUs (Intel Xeon)."]}